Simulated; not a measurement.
{"formula": "LaY3Al4O12", "space_group": "R32", "property": "Bader charges", "method": {"name": "r²SCAN, with Bader's analysis of the density", "program": "our DFT code", "known_error": "In our tests on over 100 crystals, our DFT code's and VASP's mean charges of an element differed by 0.01 e in the median, and by about 0.3 e at most, in perchlorates, where our DFT code's match a calculation with all the electrons."}, "notes": ["A Bader charge is not an oxidation state: in a salt it's usually smaller, and in an alloy it also counts how the atoms share the space.", "Our own script averages the atoms' charges, and gives any maximum of the density on a bond between two like atoms of a non-metal or metalloid to those atoms.", "The remaining notes are on the crystal's structure and ground state.", "The gap in r²SCAN is typically 20 to 30% too narrow, by our tests."], "values": {"mean_charges_e": {"La": 2.13, "Y": 2.24, "Al": 2.59, "O": -1.6}, "mean_basin_volumes_Å3": {"La": 16.1, "Y": 12.1, "Al": 3.1, "O": 11.8}}, "structure": {"cell": {"a": 5.29, "c": 25.536}, "sites": [["La", "3a", 0, 0, 0], ["Y", "3b", 0, 0, 0.5], ["Y", "6c", 0, 0, 0.2491], ["Al", "6c", 0, 0, 0.1258], ["Al", "6c", 0, 0, 0.3757], ["O", "9d", 0.4523, 0, 0], ["O", "9e", 0.4273, 0, 0.5], ["O", "18f", 0.0031, 0.5731, 0.2485]], "relaxed_in": "r²SCAN", "starting_structure": "a guess, made by putting other elements into another crystal's structure, and relaxing or resizing it with learned potentials"}, "ground_state": {"method": "r²SCAN", "program": "our DFT code", "energy_above_hull_meV_per_atom": 30, "magnetic_order": "none"}, "run_times": {"this_property": ["Our DFT code, r²SCAN single point with Bader charges (20 atoms, 196 k-points): 25 s on 4 vCPUs (AMD EPYC)."]}}